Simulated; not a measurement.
{"material": "amorphous Si₆₂Y₃₈ oxynitride with 7% N", "family": "silicate, aluminate and oxynitride glasses", "design": {"Al": 0, "Mg": 0, "Sr": 0, "La": 0, "Y": 38, "Sc": 0, "Ta": 0, "Ti": 0, "nitrogen": 7}, "nominal_atomic_percent": {"Si": 22.55, "Y": 13.82, "O": 59.17, "N": 4.45}, "method": "One small cell of this glass, which a learned potential quenched from the melt. r²SCAN in the DFT code relaxed the atoms without spin, in a cell whose volume the potential had set, and HSE06 was run on the result. A gap lies between a cell's highest filled and lowest empty levels at Γ, so tail and defect states count. The formation energy is from the elements' crystals and O₂ and N₂ molecules, with no correction. The quench is many orders of magnitude faster than any real melt's, and the glass has no hydrogen or pores, so a deposited film may be denser or lighter. This composition may crystallise, unmix or lose nitrogen when it is really melted.", "check_against_measurements": "None of these values has been checked against measurements.", "atoms_in_the_cell": {"N": 3, "O": 48, "Si": 18, "Y": 11}, "shows_crystalline_order": false, "formation_energy_ev_per_atom": -3.128, "r2scan_gap_ev": 3.766, "hse06_gap_ev": 4.729, "relaxation": {"converged": true, "steps": 7, "energy_change_ev": -0.087, "largest_force_left_ev_per_angstrom": 0.053}, "structure_from_the_learned_potential": {"cubic_cell_side_angstrom": 10.272, "positions_angstrom": {"N": [[4.983, 0.104, 4.948], [7.759, 0.699, 4.237], [0.851, 6.507, 3.16]], "O": [[7.318, 4.925, 9.947], [7.077, 2.56, 1.716], [9.29, 4.972, 1.707], [3.047, 2.428, 1.108], [9.934, 9.249, 4.782], [8.838, 2.977, 0.034], [2.974, 7.356, 8.218], [9.062, 0.402, 6.721], [1.242, 3.757, 6.277], [4.056, 2.289, 3.653], [1.423, 4.094, 9.98], [0.9, 8.813, 7.438], [10.162, 6.024, 7.01], [4.047, 2.004, 8.936], [4.42, 0.002, 2.209], [4.975, 6.932, 5.244], [3.7, 5.121, 6.768], [3.163, 5.307, 4.203], [9.11, 4.39, 5.177], [9.454, 0.849, 1.792], [9.247, 9.646, 10.053], [9.421, 7.588, 1.443], [2.498, 7.45, 5.699], [4.77, 5.98, 9.458], [4.301, 8.534, 10.082], [1.045, 3.263, 2.483], [6.473, 8.969, 3.228], [5.684, 5.888, 1.668], [1.399, 9.694, 1.294], [5.467, 3.699, 0.363], [8.465, 6.484, 3.731], [6.992, 8.701, 5.818], [9.446, 3.677, 7.791], [2.455, 0.319, 3.997], [3.176, 7.5, 2.714], [3.376, 9.645, 7.077], [3.33, 1.912, 6.341], [5.722, 0.582, 10.247], [6.901, 2.394, 8.942], [2.879, 4.968, 1.742], [5.605, 0.709, 7.429], [0.784, 1.152, 9.727], [10.177, 1.704, 4.555], [8.853, 7.238, 9.116], [6.783, 4.39, 4.028], [5.621, 7.643, 7.748], [7.098, 8.477, 0.624], [7.328, 6.196, 6.084]], "Si": [[2.37, 8.368, 7.096], [7.837, 5.355, 4.732], [5.567, 1.416, 8.892], [10.081, 4.502, 6.523], [9.231, 0.464, 5.073], [4.283, 0.585, 6.45], [0.151, 0.229, 0.635], [2.422, 6.066, 2.889], [6.162, 7.352, 6.253], [7.198, 3.21, 0.135], [6.592, 9.82, 4.615], [8.584, 8.146, 0.134], [9.593, 6.33, 2.526], [4.017, 0.645, 3.642], [4.437, 7.477, 8.884], [2.006, 3.634, 1.188], [5.795, 5.293, 0.189], [3.554, 6.159, 5.57]], "Y": [[9.142, 2.863, 2.798], [7.208, 0.243, 1.736], [1.299, 8.805, 3.359], [9.248, 1.636, 8.49], [5.129, 8.012, 1.838], [9.603, 5.05, 9.636], [5.193, 3.818, 2.663], [9.338, 8.07, 6.844], [3.31, 0.481, 0.291], [2.839, 3.551, 7.913], [1.943, 2.519, 4.548]]}}, "structure_relaxed_by_dft": {"cubic_cell_side_angstrom": 10.272, "positions_angstrom": {"N": [[4.975, 0.108, 4.928], [7.754, 0.67, 4.2], [0.848, 6.487, 3.174]], "O": [[7.307, 4.912, 9.963], [7.081, 2.56, 1.717], [9.269, 5.017, 1.704], [2.993, 2.403, 1.092], [9.934, 9.243, 4.755], [8.839, 2.982, 0.035], [2.994, 7.355, 8.221], [9.036, 0.376, 6.692], [1.254, 3.78, 6.238], [4.046, 2.269, 3.619], [1.422, 4.148, 10.01], [0.933, 8.817, 7.434], [10.19, 6.035, 7.012], [4.051, 2.015, 8.921], [4.384, 10.242, 2.201], [4.98, 6.903, 5.28], [3.721, 5.097, 6.793], [3.168, 5.296, 4.23], [9.117, 4.399, 5.184], [9.489, 0.883, 1.803], [9.181, 9.685, 10.102], [9.431, 7.669, 1.53], [2.496, 7.407, 5.726], [4.786, 5.98, 9.459], [4.31, 8.532, 10.075], [1.025, 3.285, 2.482], [6.463, 8.958, 3.21], [5.688, 5.879, 1.68], [1.394, 9.731, 1.219], [5.456, 3.687, 0.387], [8.464, 6.502, 3.762], [6.98, 8.7, 5.801], [9.489, 3.683, 7.782], [2.433, 0.311, 3.989], [3.174, 7.49, 2.734], [3.407, 9.618, 7.043], [3.321, 1.891, 6.335], [5.71, 0.58, 10.247], [6.895, 2.386, 8.955], [2.898, 4.943, 1.789], [5.61, 0.712, 7.423], [0.712, 1.184, 9.665], [10.165, 1.707, 4.558], [8.911, 7.229, 9.182], [6.794, 4.409, 4.054], [5.645, 7.656, 7.761], [7.088, 8.436, 0.647], [7.352, 6.209, 6.12]], "Si": [[2.395, 8.349, 7.088], [7.844, 5.374, 4.758], [5.559, 1.416, 8.888], [10.103, 4.518, 6.511], [9.218, 0.454, 5.045], [4.294, 0.576, 6.437], [0.143, 0.278, 0.601], [2.423, 6.055, 2.921], [6.169, 7.352, 6.264], [7.197, 3.218, 0.143], [6.572, 9.808, 4.595], [8.593, 8.153, 0.181], [9.584, 6.352, 2.552], [3.991, 0.63, 3.624], [4.453, 7.472, 8.887], [2.003, 3.643, 1.198], [5.784, 5.275, 0.198], [3.555, 6.132, 5.598]], "Y": [[9.149, 2.883, 2.78], [7.269, 0.216, 1.738], [1.268, 8.813, 3.267], [9.18, 1.652, 8.445], [5.112, 8.007, 1.829], [9.61, 5.044, 9.644], [5.216, 3.815, 2.688], [9.385, 8.088, 6.809], [3.326, 0.482, 0.276], [2.821, 3.522, 7.89], [1.935, 2.502, 4.52]]}}, "run_times": ["a learned potential's quench at 7 K/ps in LAMMPS, 4 melts to a run, 4 runs (396 to 404 atoms): 4,091 to 4,144 s each on 4 vCPUs (AMD EPYC).", "a learned potential's quench of 6 small cells in LAMMPS (80 atoms): 228 s on 4 vCPUs (AMD EPYC).", "r²SCAN relaxation, 6 runs (77 to 82 atoms): 23 to 73 s each on 16 vCPUs (Intel Xeon).", "r²SCAN single point, 6 runs (77 to 82 atoms): 10 to 20 s each on 16 vCPUs (Intel Xeon).", "HSE06 single point, 6 runs (77 to 82 atoms): 25 to 33 s each on 16 vCPUs (Intel Xeon)."]}